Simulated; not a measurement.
{"film": "amorphous In–Zn oxide (In:Zn = 1:5)", "defect": "one H in an oxygen vacancy", "series": "Single H atoms in oxygen vacancies in amorphous In–Zn oxide (In:Zn = 1:5), from site to site", "method": "Plane-wave PAW DFT in our DFT code, at the one k-point (¼, ¼, ¼) and at the film's own fixed lattice. r²SCAN found the structures, with the middle of a smooth cutoff at 330 eV in the searches and then at 540 eV. HSE06, DD-PBE0 and HISS are single points at those structures, at 510 eV. DD-PBE0 has 1/ε∞ = 0.253 of exact exchange, by the film's calculated ε∞, and HISS is a double range-separated hybrid. An even number of electrons was relaxed without spin, and then tested for a lower magnetic state in r²SCAN, but in the hybrids only at saddles with a narrow gap. \"HSE06, relaxed\" is no single point, but has each structure converged again in HSE06. At each charge DFT relaxed starting structures about the site, and for a full shell that stayed there a learned potential proposed more. The lowest form at the site was taken, which needn't be the lowest in the cell. Where hops were searched, it then settled, step by step, into any lower minimum that it reaches with its electrons kept, either over less than 0.2 eV or, if that minimum is no hop away, by a way no higher than its lowest hop. Values are for the settled form unless they say otherwise. Only forms with the H on metal were searched, and a hydroxyl beside trapped electrons may lie lower. Further electrons count as the defect's if a metal within 4.2 Å of the H has a good share of them, so their trap may be a new bond beside it. Some starts at −1 moved metals or an O by 1 to 3 Å to make room for one, and how fast such a form arises is unknown. The learned potential followed up only the first round of those starts, and only where that gave a new or lower form. A hop moves an O or H by over 1.5 Å to another site, or changes what an H is bonded to. It keeps any trapped electrons at every minimum and saddle on its way, and in r²SCAN has a barrier back of at least 0.15 eV. Its barrier is r²SCAN's highest saddle over the start, with no zero-point energy or correction for images. Where it has several, those within 0.1 eV of that one were tested too, and some lower ones, as where its prefactor is large. Its rate adds the waiting time over any of them that lengthens the wait by a quarter or more in some method. An untested one may still be the slowest. A rate is along that one way, and counts no time in any minimum but the start. A hop's end may fall further. A single hop may be undone, so these aren't the activation energies of diffusion. Climbing-image nudged elastic bands (NEBs) ran towards the likeliest neighbouring minima. A saddle was sought at each hump, and any that converged was relaxed down both sides, until saddles, or NEBs with no hump, joined the two ends, or a few rounds had run. The lowest hops found are given, with each sort of end in turn. Rates are from harmonic transition-state theory with quantum modes and no thermal expansion, times Skodje and Truhlar's tunnelling factor for a parabolic barrier. A prefactor is one saddle's rate divided by exp(−barrier/kT), so it includes the zero-point energy, which the barrier leaves out. Every method's rate has r²SCAN's prefactor, in which any other mode within 15 cm⁻¹ of zero counts as 15. The modes are the whole cell's, at the lower cutoff. Structures and charges are r²SCAN's. In, Ga and Zn count as bonded to O within 2.65, 2.35 and 2.5 Å, and to H within 2.45, 2.2 and 2.25. A bond to O is broken or made if it passes that by 0.15 Å on both sides. Coordinates are in Å from the O, the vacant site, the H or the middle of two H.", "film's_making": "The film is modelled by 6 cubic, periodic and stoichiometric cells of 150 atoms, with no surface and no hydrogen of their own. A learned potential cooled each from a melt, at 30 K/ps from 1,900 to 700 K, at no pressure. Most compositions were cooled more slowly, but those like this one then tend to crystallise. 2 more of this film's cells were dropped for beginning to crystallise. r²SCAN relaxed the cells to zero pressure, though a cube keeps a shear stress of about 1 GPa, and aged them: it put a vacancy (neutral, and +2) or a proton at each O, or a hydride beside each metal atom, relaxed, undid that and relaxed again, and kept any form that was over 0.04 eV lower with no O–O or metal–metal bond. A wider search can still find lower ones. A sputtered or ALD film isn't made so, and its structure may differ.", "known_errors": "At 34 sites r²SCAN's search was repeated with twice the effort and another seed. Of their 50 lowest barriers, 37 stayed within 0.05 eV. The rest moved by a median of 24%, and three several-fold, mostly as the defect began in another form. At the full cutoff and with opposite finite differences, 12 hops' r²SCAN prefactors moved by 0.08 of a decade (root mean square; 20%), but the harmonic approximation itself wasn't tested. Converged again in cells eight times as large, in r²SCAN at the lower cutoff, 61 barriers moved by 0.10 eV (root mean square; 12% of their mean), and most where the defect rearranges the film widely. Nine more had saddles whose filled level lay over r²SCAN's conduction edge or within 0.3 eV of it, and at least four of those ionised. Even with their electrons kept at the defect, the nine fell by 25% on average (17% in HSE06 at those structures), and two by over 75%. At the same structures, 31 r²SCAN barriers differed in VASP by 0.05 eV (root mean square; 6%). Against the RPA at the same structures, 36 barriers of defects with H were on average 12% lower in r²SCAN, and 7 to 8% in HSE06 and DD-PBE0, while HISS's scattered by 12%. For 24 of bare vacancies, the root mean square difference was 5% in HSE06 and DD-PBE0, 10% in r²SCAN and 14% in HISS.", "lab_check": "We found no measured barrier or rate that is known to be this defect's, so these values are unchecked. Models of films' anneals and transistors' drift that were built on like calculations have missed their tests against measurements.", "cell": {"atoms": "In12 Zn60 O78", "side_Å": 12.24, "film's_density_g/cm³": 5.92}, "site": "cell 3, site 145 (InZn3), an O that was chosen at random, apart from its cell's others", "charges": [{"charge": "+1", "start": {"vacant_O_site_in_the_perfect_film,_which_isn't_the_chosen_one": {"its_metals_(and_how_many_O_each_has)": "Zn at 1.84 Å (4 O), Zn at 1.98 Å (4 O), Zn at 2.05 Å (5 O), In at 2.16 Å (6 O)", "Bader_charge_e": -1.29, "electron's_potential_energy_over_the_mean_at_O_eV": 0.56}, "hydrogen_is": "H on metal", "hydrogen": [{"nearest_O_Å": 2.622, "its_metals": "Zn at 1.62 Å (3 O), Zn at 1.67 Å (3 O)", "Bader_charge_e": -0.4}]}, "search": "85 relaxations at neighbouring places, 53 NEBs and 77 saddles", "ionising": "It can give electrons to the conduction band, as it becomes a hydroxyl. In r²SCAN the lowest such way found has its top 2.76 eV over the start. That is only an upper bound, and has no rate, since the band lies well over its true edge at this k-point.", "hops": [{"hop": "from H on metal to a hydroxyl", "saddles_on_the_way": 2, "H_moves_Å": [1.32], "film's_change": {"furthest_move": "O by 1.10 Å", "move_over_0.5_Å": "2 O and 2 Zn", "bonds_broken": "1 In–O and 2 Zn–O", "bonds_made": "2 Zn–O"}, "saddle": {"its_unstable_mode_moves_most": "H", "hydrogen": [{"nearest_O_Å": 1.459, "its_metals": "Zn at 1.81 Å (3 O), Zn at 2.01 Å (3 O)", "Bader_charge_e": 0.02}], "atoms_within_3.5_Å_of_the_moving_H_xyz": "H 0.00 0.00 0.00; O 0.23 -1.39 0.37; Zn -1.19 1.35 -0.20; Zn 1.23 1.53 -0.45; Zn 1.93 -0.97 1.30; O 2.64 0.16 -0.19; Zn 0.30 -2.36 -1.27; Zn -1.26 -2.43 1.07; O -2.25 0.61 -1.82; O 1.26 -0.11 2.88; O 1.26 -1.35 -2.60; O -2.56 1.67 1.12; O -2.97 -1.49 0.54; O 1.97 2.48 1.21; Zn -2.81 -1.27 -1.50; O -0.78 3.25 -0.77", "imaginary_wavenumber_cm⁻¹": 1203}, "end": {"hydrogen_is": "a hydroxyl", "hydrogen": [{"nearest_O_Å": 0.987, "next_O_Å": 2.7, "between_those_O_Å": 2.94, "nearest_O's_metals": "Zn at 1.96 Å (4 O), Zn at 2.01 Å (4 O), Zn at 2.09 Å (4 O)", "Bader_charge_e": 0.52}], "trapped_electrons": {"of_the_highest_filled_level": "Zn with 3 O has 14% (and gains 0.44 e), Zn with 3 O has 13% (and gains 0.33 e)", "closest_of_those_metals": "Zn–Zn at 2.46 Å, against 2.70 in the perfect film"}}, "end_over_the_start_eV": {"r²SCAN": 0.22, "HSE06": 0.27, "DD-PBE0": 0.31, "HISS": 0.55, "HSE06, relaxed": 0.24}, "barrier_eV": {"r²SCAN": 0.9, "HSE06": 0.98, "DD-PBE0": 0.99, "HISS": 1.2, "HSE06, relaxed": 0.98}, "barrier's_range_across_methods": {"eV": 0.3, "percent_of_their_mean": 30}, "zero-point_change_eV": -0.09, "rates": {"100 °C": {"prefactor_THz": 230.0, "log10_of_the_rate_per_second": {"r²SCAN": 2.2, "HSE06": 1.1, "DD-PBE0": 0.9, "HISS": -1.9, "HSE06, relaxed": 1.2}, "range_in_decades": 4.1, "H's_rate_over_D's": 4.1}, "250 °C": {"prefactor_THz": 72.0, "log10_of_the_rate_per_second": {"r²SCAN": 5.2, "HSE06": 4.4, "DD-PBE0": 4.3, "HISS": 2.3, "HSE06, relaxed": 4.5}, "range_in_decades": 2.9, "H's_rate_over_D's": 2.3}, "400 °C": {"prefactor_THz": 45.0, "log10_of_the_rate_per_second": {"r²SCAN": 6.9, "HSE06": 6.3, "DD-PBE0": 6.2, "HISS": 4.6, "HSE06, relaxed": 6.3}, "range_in_decades": 2.3, "H's_rate_over_D's": 1.9}}, "notes": ["At the end, in r²SCAN, the highest filled level lies over the conduction edge or within 0.3 eV of it, so in a larger cell the band may take its electrons."]}, {"hop": "from H on metal to a hydroxyl", "saddles_on_the_way": 2, "H_moves_Å": [1.74], "film's_change": {"furthest_move": "Zn by 2.04 Å", "move_over_0.5_Å": "7 Zn and 4 O", "bonds_broken": "2 In–O and 10 Zn–O", "bonds_made": "8 Zn–O"}, "saddle": {"its_unstable_mode_moves_most": "H", "hydrogen": [{"nearest_O_Å": 1.505, "its_metals": "Zn at 1.77 Å (3 O), Zn at 1.90 Å (3 O)", "Bader_charge_e": -0.04}], "atoms_within_3.5_Å_of_the_moving_H_xyz": "H 0.00 0.00 0.00; O 0.55 -0.50 1.31; Zn -1.30 0.78 -0.91; Zn 1.14 0.98 -1.17; Zn 1.75 -1.77 0.49; Zn 0.77 1.44 1.94; O 2.47 -0.50 -0.93; O 1.93 1.96 0.43; O -2.71 1.04 0.39; Zn -0.67 -1.11 2.67; O -0.88 2.67 -1.52; O 0.51 -3.21 -0.15; O -1.00 1.03 2.99; Zn 0.08 -2.82 -1.92; O -2.31 -0.01 -2.55; Zn -1.37 -3.16 0.43", "imaginary_wavenumber_cm⁻¹": 1084}, "end": {"hydrogen_is": "a hydroxyl", "hydrogen": [{"nearest_O_Å": 0.978, "next_O_Å": 2.72, "between_those_O_Å": 3.0, "nearest_O's_metals": "Zn at 1.99 Å (5 O), Zn at 2.00 Å (4 O), Zn at 2.20 Å (5 O)", "Bader_charge_e": 0.52}], "trapped_electrons": {"of_the_highest_filled_level": "Zn with 3 O has 13% (and gains 0.52 e), Zn with 3 O has 13% (and gains 0.39 e), Zn with 4 O has 7% (and gains 0.20 e)", "closest_of_those_metals": "Zn–Zn at 2.39 Å, against 2.99 in the perfect film"}}, "end_over_the_start_eV": {"r²SCAN": -0.41, "HSE06": -0.44, "DD-PBE0": -0.44, "HISS": -0.27, "HSE06, relaxed": -0.45}, "barrier_eV": {"r²SCAN": 1.02, "HSE06": 1.14, "DD-PBE0": 1.16, "HISS": 1.38, "HSE06, relaxed": 1.14}, "barrier's_range_across_methods": {"eV": 0.36, "percent_of_their_mean": 31}, "zero-point_change_eV": -0.09, "rates": {"100 °C": {"prefactor_THz": 1100.0, "log10_of_the_rate_per_second": {"r²SCAN": 1.2, "HSE06": -0.4, "DD-PBE0": -0.6, "HISS": -3.7, "HSE06, relaxed": -0.4}, "range_in_decades": 4.9, "H's_rate_over_D's": 3.4}, "250 °C": {"prefactor_THz": 400.0, "log10_of_the_rate_per_second": {"r²SCAN": 4.7, "HSE06": 3.6, "DD-PBE0": 3.5, "HISS": 1.3, "HSE06, relaxed": 3.6}, "range_in_decades": 3.5, "H's_rate_over_D's": 2.2}, "400 °C": {"prefactor_THz": 270.0, "log10_of_the_rate_per_second": {"r²SCAN": 6.8, "HSE06": 5.9, "DD-PBE0": 5.8, "HISS": 4.1, "HSE06, relaxed": 5.9}, "range_in_decades": 2.7, "H's_rate_over_D's": 1.8}}}, {"hop": "H moves among the metals", "saddles_on_the_way": 3, "at_the_highest": "a rearrangement on the way", "H_moves_Å": [2.2], "film's_change": {"furthest_move": "O by 2.53 Å", "move_over_0.5_Å": "8 O, 13 Zn and 1 In", "bonds_broken": "3 In–O and 12 Zn–O", "bonds_made": "2 In–O and 11 Zn–O"}, "saddle": {"its_unstable_mode_moves_most": "O", "hydrogen": [{"nearest_O_Å": 2.857, "its_metals": "Zn at 1.60 Å (2 O), Zn at 1.78 Å (3 O)", "Bader_charge_e": -0.42}], "moving_O's_metals": "Zn at 1.87 Å (4 O), Zn at 1.88 Å (5 O), Zn at 1.96 Å (5 O)", "atoms_within_3.5_Å_of_the_moving_O_xyz": "O 0.00 0.00 0.00; Zn 0.77 -1.19 -1.23; Zn -1.47 -0.63 1.00; Zn -0.09 1.94 0.28; O -1.86 1.53 1.24; O 1.21 0.28 -2.66; O 0.87 2.01 2.10; O 0.99 2.61 -1.21; Zn 2.48 1.07 1.49; O -1.80 -2.55 0.60; Zn 0.57 -1.48 2.78; O -0.54 -2.47 -1.98; O -1.06 -0.60 2.97; O 2.41 -2.13 -0.59; Zn 2.54 1.47 -1.77; O 2.37 -0.63 2.47", "imaginary_wavenumber_cm⁻¹": 75}, "end": {"hydrogen_is": "H on metal", "hydrogen": [{"nearest_O_Å": 2.813, "its_metals": "Zn at 1.72 Å (3 O), In at 2.02 Å (5 O)", "Bader_charge_e": -0.47}]}, "end_over_the_start_eV": {"r²SCAN": 1.33, "HSE06": 1.45, "DD-PBE0": 1.45, "HISS": 1.51, "HSE06, relaxed": 1.45}, "barrier_eV": {"r²SCAN": 1.83, "HSE06": 1.91, "DD-PBE0": 1.91, "HISS": 1.87, "HSE06, relaxed": 1.91}, "barrier's_range_across_methods": {"eV": 0.09, "percent_of_their_mean": 5}, "zero-point_change_eV": 0.03, "rates": {"100 °C": {"prefactor_THz": 3.4, "log10_of_the_rate_per_second": {"r²SCAN": -12.1, "HSE06": -13.3, "DD-PBE0": -13.3, "HISS": -12.7, "HSE06, relaxed": -13.3}, "range_in_decades": 1.2, "H's_rate_over_D's": 1.2}, "250 °C": {"prefactor_THz": 3.9, "log10_of_the_rate_per_second": {"r²SCAN": -5.0, "HSE06": -5.8, "DD-PBE0": -5.9, "HISS": -5.4, "HSE06, relaxed": -5.9}, "range_in_decades": 0.9, "H's_rate_over_D's": 1.1}, "400 °C": {"prefactor_THz": 4.1, "log10_of_the_rate_per_second": {"r²SCAN": -1.0, "HSE06": -1.7, "DD-PBE0": -1.7, "HISS": -1.4, "HSE06, relaxed": -1.7}, "range_in_decades": 0.7, "H's_rate_over_D's": 1.1}}}, {"hop": "from H on metal to a hydroxyl", "saddles_on_the_way": 3, "H_moves_Å": [1.63], "film's_change": {"furthest_move": "O by 2.50 Å", "move_over_0.5_Å": "6 O and 9 Zn", "bonds_broken": "2 In–O and 11 Zn–O", "bonds_made": "1 In–O and 8 Zn–O"}, "saddle": {"its_unstable_mode_moves_most": "H", "hydrogen": [{"nearest_O_Å": 1.589, "its_metals": "Zn at 1.65 Å (2 O), Zn at 1.82 Å (3 O)", "Bader_charge_e": -0.1}], "atoms_within_3.5_Å_of_the_moving_H_xyz": "H 0.00 0.00 0.00; O 0.74 0.25 1.38; Zn -1.00 1.26 -0.39; Zn -0.07 -1.15 -1.41; Zn 2.04 -1.00 0.65; O 0.79 -2.39 -0.10; O 2.58 0.48 -0.73; Zn 1.52 2.12 -1.03; Zn -1.04 -2.56 0.63; Zn -0.32 -0.40 2.84; O -2.38 1.68 0.78; O -2.77 -1.52 0.26; O -0.37 3.00 -1.07; Zn 1.10 2.16 2.13; O 1.22 -1.09 -2.85; O -0.53 -2.36 2.48", "imaginary_wavenumber_cm⁻¹": 997}, "end": {"hydrogen_is": "a hydroxyl", "hydrogen": [{"nearest_O_Å": 0.969, "next_O_Å": 2.52, "between_those_O_Å": 2.88, "nearest_O's_metals": "Zn at 1.99 Å (5 O), Zn at 2.02 Å (4 O), Zn at 2.15 Å (5 O)", "Bader_charge_e": 0.54}], "trapped_electrons": {"of_the_highest_filled_level": "Zn with 2 O has 15% (and gains 0.73 e), Zn with 3 O has 10% (and gains 0.34 e)", "closest_of_those_metals": "Zn–Zn at 2.50 Å, against 2.99 in the perfect film"}}, "end_over_the_start_eV": {"r²SCAN": 0.97, "HSE06": 0.98, "DD-PBE0": 0.99, "HISS": 1.09, "HSE06, relaxed": 0.98}, "barrier_eV": {"r²SCAN": 2.59, "HSE06": 2.77, "DD-PBE0": 2.79, "HISS": 2.97, "HSE06, relaxed": 2.77}, "barrier's_range_across_methods": {"eV": 0.38, "percent_of_their_mean": 14}, "zero-point_change_eV": -0.03, "rates": {"100 °C": {"prefactor_THz": 46.0, "log10_of_the_rate_per_second": {"r²SCAN": -21.3, "HSE06": -23.8, "DD-PBE0": -24.0, "HISS": -26.5, "HSE06, relaxed": -23.8}, "range_in_decades": 5.2, "H's_rate_over_D's": 2.8}, "250 °C": {"prefactor_THz": 26.0, "log10_of_the_rate_per_second": {"r²SCAN": -11.5, "HSE06": -13.3, "DD-PBE0": -13.4, "HISS": -15.2, "HSE06, relaxed": -13.3}, "range_in_decades": 3.7, "H's_rate_over_D's": 2.0}, "400 °C": {"prefactor_THz": 21.0, "log10_of_the_rate_per_second": {"r²SCAN": -6.1, "HSE06": -7.4, "DD-PBE0": -7.5, "HISS": -8.9, "HSE06, relaxed": -7.4}, "range_in_decades": 2.9, "H's_rate_over_D's": 1.7}}}, {"hop": "from H on metal to a hydroxyl", "saddles_on_the_way": 3, "H_moves_Å": [1.96], "film's_change": {"furthest_move": "O by 2.52 Å", "move_over_0.5_Å": "8 O and 9 Zn", "bonds_broken": "2 In–O and 13 Zn–O", "bonds_made": "1 In–O and 10 Zn–O"}, "saddle": {"its_unstable_mode_moves_most": "H", "hydrogen": [{"nearest_O_Å": 1.416, "next_O_Å": 2.95, "between_those_O_Å": 3.04, "nearest_O's_metals": "Zn at 2.04 Å (4 O), Zn at 2.13 Å (4 O), Zn at 2.31 Å (3 O), In at 2.35 Å (5 O)", "its_metals": "Zn at 1.79 Å (3 O), Zn at 2.10 Å (3 O)", "Bader_charge_e": 0.01}], "atoms_within_3.5_Å_of_the_moving_H_xyz": "H 0.00 0.00 0.00; O 0.25 1.34 0.37; Zn -0.11 -0.50 1.71; Zn 0.46 -2.05 -0.16; Zn 2.21 0.76 0.45; In -0.66 -0.02 -2.87; O -1.69 0.20 2.41; In -1.37 2.79 -0.54; O -0.79 2.02 -2.40; O 1.86 -2.36 -1.42; O 1.33 -1.06 2.87; Zn 0.30 2.79 1.93; O 3.27 -0.85 0.73", "imaginary_wavenumber_cm⁻¹": 1426}, "end": {"hydrogen_is": "a hydroxyl", "hydrogen": [{"nearest_O_Å": 0.978, "next_O_Å": 2.62, "between_those_O_Å": 3.1, "nearest_O's_metals": "Zn at 2.13 Å (4 O), Zn at 2.13 Å (4 O), In at 2.37 Å (5 O)", "Bader_charge_e": 0.52}], "trapped_electrons": {"of_the_highest_filled_level": "Zn with 3 O has 17% (and gains 0.57 e), Zn with 2 O has 13% (and gains 0.48 e)", "closest_of_those_metals": "Zn–Zn at 2.39 Å, against 2.99 in the perfect film"}}, "end_over_the_start_eV": {"r²SCAN": 1.84, "HSE06": 1.92, "DD-PBE0": 1.93, "HISS": 2.12, "HSE06, relaxed": 1.92}, "barrier_eV": {"r²SCAN": 2.72, "HSE06": 2.89, "DD-PBE0": 2.91, "HISS": 3.2, "HSE06, relaxed": 2.89}, "barrier's_range_across_methods": {"eV": 0.49, "percent_of_their_mean": 17}, "zero-point_change_eV": -0.07, "rates": {"100 °C": {"prefactor_THz": 2000.0, "log10_of_the_rate_per_second": {"r²SCAN": -21.4, "HSE06": -23.8, "DD-PBE0": -24.0, "HISS": -28.0, "HSE06, relaxed": -23.8}, "range_in_decades": 6.6, "H's_rate_over_D's": 7.0}, "250 °C": {"prefactor_THz": 410.0, "log10_of_the_rate_per_second": {"r²SCAN": -11.6, "HSE06": -13.3, "DD-PBE0": -13.4, "HISS": -16.2, "HSE06, relaxed": -13.3}, "range_in_decades": 4.7, "H's_rate_over_D's": 2.7}, "400 °C": {"prefactor_THz": 250.0, "log10_of_the_rate_per_second": {"r²SCAN": -5.9, "HSE06": -7.3, "DD-PBE0": -7.4, "HISS": -9.6, "HSE06, relaxed": -7.3}, "range_in_decades": 3.6, "H's_rate_over_D's": 2.0}}}, {"hop": "from H on metal to a hydroxyl", "saddles_on_the_way": 3, "H_moves_Å": [1.9], "film's_change": {"furthest_move": "O by 2.51 Å", "move_over_0.5_Å": "8 O and 12 Zn", "bonds_broken": "2 In–O and 12 Zn–O", "bonds_made": "1 In–O and 7 Zn–O"}, "saddle": {"its_unstable_mode_moves_most": "H", "hydrogen": [{"nearest_O_Å": 1.436, "next_O_Å": 2.38, "between_those_O_Å": 2.77, "nearest_O's_metals": "Zn at 1.95 Å (4 O), Zn at 2.05 Å (4 O), Zn at 2.11 Å (4 O), Zn at 2.25 Å (4 O)", "its_metals": "Zn at 1.86 Å (3 O), Zn at 1.89 Å (3 O), Zn at 2.14 Å (4 O)", "Bader_charge_e": 0.02}], "atoms_within_3.5_Å_of_the_moving_H_xyz": "H 0.00 0.00 0.00; O 1.42 0.20 0.12; Zn -0.94 -1.51 -0.53; Zn -1.54 0.66 0.88; Zn 0.57 2.06 -0.13; O -0.18 0.01 2.37; Zn 1.03 -1.35 1.70; O 0.38 -1.50 -1.97; Zn 2.10 -0.62 -1.51; O -0.11 -2.73 0.84; O -1.30 2.63 0.00; O 1.37 2.51 1.65; Zn 2.88 1.38 1.07", "imaginary_wavenumber_cm⁻¹": 1319}, "end": {"hydrogen_is": "a hydroxyl", "hydrogen": [{"nearest_O_Å": 1.0, "next_O_Å": 1.7, "between_those_O_Å": 2.68, "nearest_O's_metals": "Zn at 1.98 Å (4 O), Zn at 2.01 Å (4 O), Zn at 2.04 Å (4 O)", "Bader_charge_e": 0.61}], "trapped_electrons": {"of_the_highest_filled_level": "Zn with 2 O has 20% (and gains 0.66 e), Zn with 3 O has 15% (and gains 0.40 e)", "closest_of_those_metals": "Zn–Zn at 2.49 Å, against 2.99 in the perfect film"}}, "end_over_the_start_eV": {"r²SCAN": 1.39, "HSE06": 1.36, "DD-PBE0": 1.37, "HISS": 1.49, "HSE06, relaxed": 1.36}, "barrier_eV": {"r²SCAN": 2.78, "HSE06": 2.97, "DD-PBE0": 2.99, "HISS": 3.24, "HSE06, relaxed": 2.97}, "barrier's_range_across_methods": {"eV": 0.46, "percent_of_their_mean": 15}, "zero-point_change_eV": -0.05, "rates": {"100 °C": {"prefactor_THz": 140.0, "log10_of_the_rate_per_second": {"r²SCAN": -23.4, "HSE06": -25.9, "DD-PBE0": -26.2, "HISS": -29.6, "HSE06, relaxed": -26.0}, "range_in_decades": 6.2, "H's_rate_over_D's": 5.0}, "250 °C": {"prefactor_THz": 41.0, "log10_of_the_rate_per_second": {"r²SCAN": -13.2, "HSE06": -15.0, "DD-PBE0": -15.2, "HISS": -17.6, "HSE06, relaxed": -15.0}, "range_in_decades": 4.4, "H's_rate_over_D's": 2.5}, "400 °C": {"prefactor_THz": 27.0, "log10_of_the_rate_per_second": {"r²SCAN": -7.4, "HSE06": -8.8, "DD-PBE0": -8.9, "HISS": -10.8, "HSE06, relaxed": -8.8}, "range_in_decades": 3.4, "H's_rate_over_D's": 2.0}}}], "notes": ["The search ended while the defect was still finding lower forms, so few of this one's hops were tried."]}], "note_on_the_runs": "A run of rough relaxations has up to four, with the time of all and the steps of the longest.", "run_times": ["rough r²SCAN relaxations of a search, in our DFT code, 23 runs (150 atoms): 296 to 2,005 s each on 4 vCPUs (AMD EPYC, Intel Xeon).", "rough r²SCAN bands, with their saddles and descents, in our DFT code, 46 runs (150 atoms): 92 to 3,825 s each on 8 vCPUs (AMD EPYC, Intel Xeon).", "rough r²SCAN bands, with their saddles and descents, in our DFT code, 7 runs (150 atoms): 175 to 1,760 s each on 4 vCPUs (AMD EPYC, Intel Xeon).", "r²SCAN saddle search and single point, in our DFT code, 8 runs (150 atoms): 158 to 348 s each on 8 vCPUs (AMD EPYC, Intel Xeon).", "single points in HSE06, DD-PBE0, HISS, with the search for lower states, in our DFT code, 12 runs (150 atoms): 36 to 82 s each on one H100.", "HSE06 saddle search and single point, in our DFT code, 6 runs (150 atoms): 25 to 58 s each on one H100.", "r²SCAN relaxation and single point, in our DFT code, 6 runs (150 atoms): 148 to 229 s each on 8 vCPUs (AMD EPYC, Intel Xeon).", "HSE06 relaxation and single point, in our DFT code, 6 runs (150 atoms): 19 to 32 s each on one H100.", "the whole cell's rough r²SCAN force constants, by finite differences, in our DFT code, 7 runs (150 atoms): 138 to 224 s each on one H100."]}